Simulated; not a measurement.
{"formula": "ScNi12", "space_group": "I4/mmm", "property": "plasma frequency and Fermi velocity", "method": {"name": "r²SCAN", "program": "The DFT code and BoltzTraP2 26.3.1", "known_error": "In our tests on 28 metals, its plasma frequencies missed the measured ones by 13% in the median and were mostly too high, most of all in the magnets Fe and FeSn, at 1.7 and 2.6 times the measured."}, "notes": ["BoltzTraP2 interpolated the bands from 2376 irreducible k-points. The sums over the Fermi surface are at 300 K, without spin–orbit coupling. The plasma frequency is Drude's, unscreened. All electrons are taken to have one mean free path λ, which isn't calculated. Correlations that make electrons heavier are left out.", "These are the figures of the magnetic order that is given, and can change much with that order.", "The remaining notes are on the crystal's structure and ground state.", "r²SCAN can give a metal moments that are too large, or that the real one lacks, and can choose the wrong order."], "values": {"plasma_frequency_eV": 4.04, "rms_fermi_velocity_1e5_m_per_s": 2.2, "resistivity_times_mean_free_path_1e-16_ohm_m2": 9.96, "lowest_plasma_frequency_eV": 3.89, "highest_plasma_frequency_eV": 4.32, "resistivity_times_mean_free_path_along_best_axis_1e-16_ohm_m2": 8.61, "resistivity_times_mean_free_path_along_worst_axis_1e-16_ohm_m2": 10.8, "spin_polarisation_of_current_percent": 56}, "structure": {"cell": {"a": 8.054, "c": 4.607}, "sites": [["Sc", "2a", 0, 0, 0], ["Ni", "8f", 0.25, 0.25, 0.25], ["Ni", "8i", 0.3535, 0, 0], ["Ni", "8j", 0.2823, 0.5, 0]], "relaxed_in": "r²SCAN", "starting_structure": "a guess, made by putting other elements into a structure that a learned potential had relaxed, and scaling its cell"}, "ground_state": {"method": "r²SCAN", "program": "dft", "energy_above_hull_meV_per_atom": 55, "magnetic_order": "ferromagnetic"}, "notes_on_the_results": {"notes": ["The plasma frequency is 3.89 eV in the ab plane and 4.32 along c, with a root mean square of 4.04.", "The resistivity times λ is 10.8 × 10⁻¹⁶ Ω m² in the ab plane and 8.61 along c, with a harmonic mean of 9.96.", "The mean plasma frequency is 3.57 eV for the majority spin and 1.89 eV for the minority spin, which add in squares. In these sums the two spins have 0.17 and 1.32 states per eV and atom, with root-mean-square velocities of 5.74 and 1.09 × 10⁵ m/s. With one relaxation time, the current's spin polarisation is 56%, in favour of the majority spin."]}, "run_times": {"this_property": ["r²SCAN single point with band energies, 19 runs (13 atoms, 648 k-points, spin-polarised): from 34 s (bands at 320 k-points) to 2.2 min (bands at 297 k-points) on 16 vCPUs, summing to 21 min.", "BoltzTraP2, band interpolation and Boltzmann transport, 5 runs (13 atoms): from 10 s (23 bands, 60 irreducible k-points) to 56 s (24 bands, 2,376 irreducible k-points) on 4 vCPUs (Intel Xeon), summing to 1.8 min.", "Together these used 5.7 vCPU-hours."]}}